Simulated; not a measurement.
{"formula": "Hf2NiRh5", "space_group": "Pbam", "property": "plasma frequency and Fermi velocity", "method": {"name": "r²SCAN", "program": "The DFT code and BoltzTraP2 26.3.1", "known_error": "In our tests on 28 metals, its plasma frequencies missed the measured ones by 13% in the median and were mostly too high, most of all in the magnets Fe and FeSn, at 1.7 and 2.6 times the measured."}, "notes": ["BoltzTraP2 interpolated the bands from 7191 irreducible k-points. The sums over the Fermi surface are at 300 K, without spin–orbit coupling. The plasma frequency is Drude's, unscreened. All electrons are taken to have one mean free path λ, which isn't calculated. Correlations that make electrons heavier are left out."], "structure": {"cell": {"a": 5.479, "b": 10.944, "c": 3.911}, "sites": [["Hf", "4g", 0.2424, 0.3744, 0], ["Ni", "2b", 0, 0, 0.5], ["Rh", "2d", 0, 0.5, 0.5], ["Rh", "4g", 0.2369, 0.1219, 0], ["Rh", "4h", 0.0108, 0.7513, 0.5]], "relaxed_in": "r²SCAN", "starting_structure": "a guess, made by putting other elements into another crystal's structure, and relaxing or resizing it with learned potentials"}, "values": {"plasma_frequency_eV": 4.59, "rms_fermi_velocity_1e5_m_per_s": 4.09, "resistivity_times_mean_free_path_1e-16_ohm_m2": 10.3, "lowest_plasma_frequency_eV": 4.3, "highest_plasma_frequency_eV": 5.0, "resistivity_times_mean_free_path_along_best_axis_1e-16_ohm_m2": 9.1, "resistivity_times_mean_free_path_along_worst_axis_1e-16_ohm_m2": 12.1}, "ground_state": {"method": "r²SCAN", "program": "dft", "energy_above_hull_meV_per_atom": 3, "magnetic_order": "none"}, "notes_on_the_results": {"notes": ["The plasma frequency is 5.00 eV along a, 4.45 along c and 4.30 along b, with a root mean square of 4.59. On their own k-mesh, these sums have 0.71 states per eV and atom at the Fermi level.", "The resistivity times λ is 9.10 × 10⁻¹⁶ Ω m² along a, 10.2 along c and 12.1 along b, with a harmonic mean of 10.3."]}, "run_times": {"this_property": ["r²SCAN single point with band energies, 27 runs (16 atoms, 180 k-points): from 21 s (bands at 64 k-points) to 2.8 min (bands at 396 k-points) on 16 vCPUs, summing to 21 min.", "BoltzTraP2, band interpolation and Boltzmann transport, 5 runs (16 atoms, 14 bands): from 3 s (64 irreducible k-points) to 53 s (2,652 irreducible k-points) on 4 vCPUs (AMD EPYC), summing to 76 s.", "BoltzTraP2, band interpolation and Boltzmann transport (16 atoms, 14 bands, 7,191 irreducible k-points): 3.0 min on 32 vCPUs (Intel Xeon).", "Together these used 7.2 vCPU-hours."]}}